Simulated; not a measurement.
{"reaction": "Ir(C2H4)2Cp + HCOOH → Ir(C2H4)2(HCOO) + CpH", "what": "Protolysis in the gas: the HCOO of HCOOH takes the place of Cp on Ir, and that leaves with its H.", "abbreviations": {"CpH": "cyclopentadiene, C5H6", "Cp": "cyclopentadienyl, C5H5", "HCOO": "formate"}, "about": "One reaction of two uncharged molecules in the gas. The first is a precursor for atomic layer or chemical vapour deposition, a fragment of one or the product of its earlier exchanges, and the other a co-reactant, etchant, by-product or radical that it may meet. Such reactions run where doses overlap, and are only analogues of those on a surface. The reaction was listed by rule, so the same pair may react faster in another way, and its molecules may never have been made. Each is taken as a monomer, though some, such as BH3 and many of Al's, dimerise. Formulas show which atoms are joined, and no multiple bonds.", "method": {"program": "PySCF 2.15.1, in Gaussian basis sets with density fitting. Elements beyond Kr have scalar-relativistic core potentials, and lighter ones no relativity.", "search": "The learned potential OrbMol-v2 searched each molecule's shapes, conformers and spins. It sought the path from random guesses with the bonds half made, and by drawing the free molecules together, and followed each saddle down on both sides. Isomers of one complex are taken to interconvert freely.", "structures": "The lowest few forms of each molecule and the lowest path's saddles were relaxed in ωB97X-D3(BJ), in def2-TZVP with def2-SVP on C and H. So were that path's intermediates, and the reactants' complex and the deepest one where the potential binds them by over 34 kJ/mol, in one whole spin. That functional also gave the harmonic vibrations (by finite differences), the dipoles, the Mayer bond orders and the Hirshfeld charges, whose free atoms are spherical, spin-restricted Hartree–Fock ones.", "energies": "Single points on those structures in def2-TZVPD, with no counterpoise correction. ωB97M-V is the main method, and each molecule has the spin that is lowest in it. Open shells are unrestricted, and so is a singlet saddle, pair's complex or molecule with a partly filled d shell, where ωB97X-D3(BJ) finds that lower. Those states were tested for stability only in that functional, from which the others start. The d⁰ molecules of Cr, Ru and Os were tested too, unless a doubt says otherwise, but are taken as open shells only where all four functionals prefer that by 8 kJ/mol or more, since exact exchange favours it. Other singlet molecules are restricted and untested. r²SCAN has no exact exchange, and usually puts barriers too low. Spin–orbit coupling is left out, but for the levels of free O, OH and halogen atoms, which are from separate first-order PBE0 runs in our DFT code.", "thermal_terms": "Ideal gases at 1 bar, of rigid rotors with unscaled harmonic vibrations, each in one conformer. The entropy of modes under about 100 cm⁻¹ is damped by Grimme's formula. All the methods share these terms.", "rates": "Transition-state theory from the free reactants over each saddle, with Eckart's tunnelling. That is in series with their meeting, as hard spheres 5 Å across, and with the products' parting, by detailed balance with such a meeting (or for a single product, with its falling apart at kT/h). They're forward rates, in the limit of high pressure, with any complex in a steady state. An error of 10 kJ/mol changes one eightfold at 300 °C. The shared entropies' error can be tenfold too, and isn't in the spread."}, "known_errors": ["Against measurements on small molecules, ωB97M-V missed three of our five marks. Its reaction enthalpies are off by 7 kJ/mol on average (8%) in 27 cases with no transition metal, which passed, and by 20 (24%) in 14 with one, which missed. Its 16 rates of abstraction are off threefold on average, which passed. Its 12 other rates are off twentyfold, and their changes between like cases by 106%, which missed. The worst are its only two of transition metals: Ti(NMe2)4 with NH3 is ten million times too slow, for no known reason, and Fe(CO)4 with H2, which changes spin, 20,000 times too fast. Its 20 activation energies are off by 7 kJ/mol (42%), which missed. In that order CCSD(T), which lacks that Ti case, is off by 6%, 16%, elevenfold, eightfold and 21%. Four more cases have no calculated rate. Nearly all the rates are of silanes and germanes, and none is of Mo, W, Ru, Rh or Ir, nor of an exchange between centres, a silylation, an addition to an oxo or a transfer of O.", "In 47 random cases with a rate, most of them small, a separate search from other random starts gave one over ten times higher in 1 (2%), by 300,000 times, and over ten times lower in 2.", "DFT refines only the potential's lowest saddle for a stage, unless that fails. "], "molecules": {"Ir(C2H4)2Cp": {"spin": "singlet", "reacting_bonds": ["Ir–C 2.19 Å, order 0.46; summed over that group's 5 donor atoms, 1.98"], "charges_e": ["Ir +0.20"], "dipole_D": 1.51, "symmetry_number": 1}, "HCOOH": {"spin": "singlet", "reacting_bonds": ["H–O 0.97 Å, order 0.95"], "dipole_D": 1.52, "symmetry_number": 1}, "Ir(C2H4)2(HCOO)": {"spin": "singlet", "reacting_bonds": ["Ir–O 2.15 Å, order 0.40; summed over that group's 2 donor atoms, 0.79"], "charges_e": ["Ir +0.24"], "dipole_D": 0.61, "symmetry_number": 2}, "CpH": {"spin": "singlet", "reacting_bonds": ["H–C 1.11 Å, order 0.92"], "dipole_D": 0.49, "symmetry_number": 2}}, "reaction_enthalpy_at_298_K_kJ_mol": {"ωB97M-V": 101.4, "PW6B95-D3(BJ)": 100.9, "PBE0-D3(BJ)": 106.5, "r²SCAN-D4": 84.3, "range": "22.2 kJ/mol, 23% of their mean size", "signs": "agree"}, "of_which_zero_point_kJ_mol": -4.3, "reaction_entropy_at_298_K_J_mol_K": 6.2, "ωB97M-V_reaction_free_energy_at_1_bar_kJ_mol": {"100 °C": 98.9, "200 °C": 98.0, "300 °C": 97.1, "400 °C": 96.2}, "paths": [{"whole_spin": "singlet", "tries": 208, "path": "The lowest found. A lower one may exist.", "stages": [{"saddle_between": "the reactants' complex and the products' complex, by descents on the potential, whose saddle is like this one", "imaginary_mode_cm-1": "1572i", "enthalpy_over_the_free_reactants_at_298_K_kJ_mol": {"ωB97M-V": 120.6, "PW6B95-D3(BJ)": 114.9, "PBE0-D3(BJ)": 104.6, "r²SCAN-D4": 73.9, "range": "46.7 kJ/mol, 45% of their mean size", "signs": "agree"}, "of_which_zero_point_kJ_mol": -9.3, "entropy_at_298_K_J_mol_K": -185.3, "parting": ["Ir–C 2.26 Å, order 0.42; summed over that group's 5 donor atoms, 0.85", "H–O 1.25 Å, order 0.43"], "forming": ["Ir–O 2.12 Å, order 0.35; summed over that group's 2 donor atoms, 0.38", "H–C 1.43 Å, order 0.46"], "charge_on_the_first_reactants_atoms_e": 0.04, "structure_Å": "Ir 0.00 0.00 0.00; C 1.31 1.64 -0.11; H 0.98 2.29 -0.93; H 2.37 1.37 -0.14; C 0.62 1.67 1.13; H 1.16 1.43 2.06; H -0.21 2.37 1.28; C 1.01 -1.17 1.41; H 0.39 -2.00 1.75; H 1.45 -0.59 2.23; C 1.69 -1.23 0.16; H 2.64 -0.70 0.03; H 1.60 -2.13 -0.46; C -1.05 -1.91 -0.60; H -0.54 -2.68 -0.02; C -2.48 -1.63 -0.46; H -3.12 -2.22 0.22; C -2.92 -1.13 -1.74; H -3.94 -0.80 -1.96; C -1.82 -0.99 -2.57; H -1.83 -0.53 -3.56; C -0.67 -1.48 -1.90; H 0.31 -1.62 -2.36; O -1.41 1.41 -0.71; C -2.53 1.58 -0.17; H -3.03 2.55 -0.34; O -3.15 0.74 0.54; H -2.72 -0.39 0.19"}], "lowest_complexes_found": [{"what": "the reactants' complex", "enthalpy_over_the_free_reactants_at_298_K_kJ_mol": {"ωB97M-V": -40.0, "PW6B95-D3(BJ)": -37.5, "PBE0-D3(BJ)": -39.5, "r²SCAN-D4": -40.3, "range": "2.8 kJ/mol, 7% of their mean size", "signs": "agree"}, "entropy_at_298_K_J_mol_K": -161.6, "parting": ["Ir–C 2.19 Å, order 0.47; summed over that group's 5 donor atoms, 2.01", "H–O 0.99 Å, order 0.86"], "forming": ["Ir–O 3.49 Å, order 0.00", "H–C 2.73 Å, order 0.03"], "charge_on_the_first_reactants_atoms_e": 0.06}]}], "rates": {"°C": [100, 200, 300, 400], "log10_rate_constant_cm3_per_molecule_and_s": {"ωB97M-V": [-32.3, -28.8, -26.4, -24.7], "PW6B95-D3(BJ)": [-31.6, -28.2, -25.9, -24.3], "PBE0-D3(BJ)": [-30.9, -27.6, -25.4, -23.8], "r²SCAN-D4": [-26.4, -24.0, -22.4, -21.3], "range": [5.9, 4.8, 4.0, 3.4]}, "ωB97M-V_log10_chance_per_collision": [-22.9, -19.4, -17.1, -15.4], "ωB97M-V_limited_at_300_°C_by": "a saddle", "ωB97M-V_tunnelling_factor_at_the_highest_saddle": [4.3, 2.5, 1.9, 1.6]}, "run_times": ["search over shapes, conformers and spins, with the learned potential OrbMol-v2, 4 runs (5 to 23 atoms): 20 to 173 s each on 4 vCPUs (AMD EPYC, Intel Xeon).", "ωB97X-D3(BJ) relaxations and vibrations, and single points in four functionals, in PySCF, 2 runs (17 to 23 atoms): 903 to 2,157 s each on 8 vCPUs (AMD EPYC).", "ωB97X-D3(BJ) relaxations and vibrations, and single points in four functionals, in PySCF, 2 runs (5 to 11 atoms): 63 to 154 s each on 4 vCPUs (AMD EPYC).", "search for a reaction's path, with the learned potential OrbMol-v2, 2 runs (28 atoms): 1,647 to 2,314 s each on 16 vCPUs (AMD EPYC).", "ωB97X-D3(BJ) saddle search and vibrations, and single points in four functionals, in PySCF (28 atoms): 1,945 s on 16 vCPUs (AMD EPYC).", "ωB97X-D3(BJ) relaxation of a complex, its vibrations, and single points in four functionals, in PySCF (28 atoms): 5,393 s on 16 vCPUs (Intel Xeon)."]}